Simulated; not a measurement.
{"property": "migration barrier, by several methods", "host": "SiGe", "host_structure": "ordered zinc-blende", "defect": "interstitial H", "charge": 1, "unpaired_electrons": 0, "definition": "The highest point of the lowest path that was found on which the guest can travel without end in at least one direction, counted from the defect's lowest form (a form is a relaxed local minimum), at a fixed charge and spin. As for diffusion in equilibrium, the path needn't pass through that form, though a guest that starts there has to get out of it first. The guest may take a host atom's site while that atom stays beside it (within 3.3 Å for the lowest form, unless the path has a lower one, and about 4.7 Å on the way, or 0.3 Å more in the larger cell). It leaves out the energy to form the defect, and any trapping at others. That path is r²SCAN's, for travel in all three dimensions. A rough first look in r²SCAN tried the charges +1 and −1. This one was taken as the lowest of those over part of the gap. It needn't be the stable one at a given Fermi level.", "in_every_method": "The structures are r²SCAN's, in fixed supercells on the host's r²SCAN lattice, and the other methods' values are at those. A method shares the doubts of those that it builds on. There is no zero-point, thermal or spin–orbit term, and the two functionals have no added dispersion term. The values are for supercells with no spin polarisation, and a state with opposite moments on two parts of the defect can be lower. A charged cell has a uniform background, and no correction, which would nearly cancel in a barrier.", "check_against_measurements": "The measured barriers were of guests and vacancies, mostly in silicon, all under 2.1 eV, and none of a halogen. RPA+ and CCSD(T) came no nearer than r²SCAN. The search can miss a lower form or path, which no later method would mend, and a measured barrier can include trapping or be along a harder direction.", "methods": [{"method": "r²SCAN", "program": "dft", "how": "Plane-wave PAW DFT, on the host's r²SCAN lattice, with the supercell fixed and all atoms free. Forms were relaxed from many starts and joined by climbing-image elastic bands, in r²SCAN at 420 eV, in 64 sites with 2×2×2 k-points. The search then went on from its low forms and hops in 216 sites with one mean-value k-point. In all it took 47 relaxations and 20 bands in r²SCAN. r²SCAN's barrier is from single points on the deciding structures, at 520 eV with 2×2×2 k-points. Those runs were made earlier, and aren't among the times below.", "known_error": "It missed 20 measured barriers in covalent semiconductors by 0.11 eV on average (at worst 0.75 too low).", "barrier_eV": 0.63}, {"method": "HSE06", "program": "dft", "how": "r²SCAN's value, plus the change from r²SCAN to HSE06 in self-consistent single points, in 64 sites at 520 eV with 2×2×2 k-points.", "known_error": "It missed 20 measured barriers in covalent semiconductors by 0.14 eV on average (at worst 0.76 too low).", "barrier_eV": 0.63}, {"method": "RPA+ on r²SCAN's orbitals", "program": "dft", "how": "r²SCAN's value, plus the change from r²SCAN to exact exchange with random-phase correlation and a local short-range correction, evaluated once on r²SCAN's orbitals. That is for the whole cell of 64 sites at 500 eV, without the cores' correlation, at the one k-point (½, ½, 0).", "known_error": "It missed 19 measured barriers in covalent semiconductors by 0.11 eV on average (at worst 0.78 too low). Another k-point moved its change by up to 0.24 eV in a test with a small gap, and by 0.03 or less in four others.", "barrier_eV": 0.63, "each_run_with_its_scf": ["16.5 minutes on 32 vCPUs, with 18 GiB", "18.3 minutes on 32 vCPUs, with 18 GiB"]}, {"method": "RPA+ on HSE06's orbitals", "program": "dft", "how": "HSE06's value, plus the change from HSE06 to exact exchange with random-phase correlation and a local short-range correction, evaluated once on HSE06's orbitals. That is for the whole cell of 64 sites at 500 eV, without the cores' correlation, at the one k-point (½, ½, 0).", "known_error": "It missed 20 measured barriers in covalent semiconductors by 0.11 eV on average (at worst 0.77 too low). Other k-points moved its change by up to 0.05 eV in five hops in Si and Ge.", "barrier_eV": 0.63, "each_run_with_its_scf": ["19.6 minutes on 32 vCPUs, with 23 GiB", "23.1 minutes on 32 vCPUs, with 23 GiB"]}, {"method": "CCSD(T) embedded in RPA+", "program": "dft", "how": "The value in RPA+ on HSE06's orbitals, plus the change when coupled cluster with singles, doubles and perturbative triples replaces it for 18 electrons on and around 1 H, 2 Si and 1 Ge, in the same cell and at the same k-point. It keeps about 8 to 11 virtual natural orbitals for each occupied one, with an MP2 correction for more. The rest of the crystal stays in RPA+.", "known_error": "It missed 20 measured barriers in covalent semiconductors by 0.11 eV on average (at worst 0.73 too low). A larger region or more virtual orbitals moved it by up to 0.03 eV in five simple closed-shell hops.", "doubts": ["Some of these results are doubtful; see the notes after them."], "barrier_eV": 0.61, "each_run_with_its_scf_and_rpa": ["27.9 minutes on 32 vCPUs, with 23 GiB", "37.0 minutes on 32 vCPUs, with 23 GiB"], "notes_on_the_results": {"doubts": ["The region's orbitals weren't clearly set apart from the rest in both structures, so the two regions may not be alike.", "The program warned of embedding_orbital_count_uncertain, as given below."]}}], "warnings_in_those_runs": {"correlation_precision": "With these settings, the correlated method runs partly below double precision.", "embedding_orbital_count_uncertain": "The ccsd_t region doesn't have a well-defined number of occupied orbitals, so its energy can jump between runs."}, "structures": {"about": "r²SCAN's places in the smaller cell, in Å, of the atoms near the change, at the minimum and then at the saddle, where like atoms are paired by nearness. The saddle needn't lie beside the minimum, so the arrows needn't show a single hop, and an atom's periodic image may be nearer to the guest than the place that is shown. A star marks CCSD(T)'s region.", "unit_cell_ang": [[5.545, 0.0, 0.0], [0.0, 5.545, 0.0], [0.0, 0.0, 5.545]], "supercell_ang": [[0.0, 0.0, 11.09], [11.09, 0.0, 0.0], [0.0, 11.09, 0.0]], "atoms": ["H* 0.00 0.00 0.00 → 0.70 -0.69 0.75", "Si* -0.90 0.91 0.90 → -0.72 0.73 0.71", "Ge* 0.97 -0.95 -0.97 → 0.71 -0.69 -0.89", "Si* 2.16 -2.14 0.71 → 2.13 -2.11 0.71", "Ge -2.12 -0.71 2.12 → -2.08 -0.70 2.07", "Ge 0.69 -3.47 2.07 → 0.69 -3.48 2.07", "Ge 3.49 -0.68 2.07 → 3.49 -0.68 2.07", "Ge 0.73 2.13 2.12 → 0.72 2.09 2.07", "Ge -2.12 2.14 -0.73 → -2.08 2.09 -0.74", "Si -0.71 -2.14 -2.16 → -0.75 -2.15 -2.12", "Si 2.16 0.73 -2.16 → 2.16 0.77 -2.12"]}, "run_times": ["r²SCAN single point, in the DFT code, 2 runs (65 atoms): 19 to 21 s each on 16 vCPUs (AMD EPYC).", "HSE06 single point, in the DFT code, 2 runs (65 atoms): 108 s each on 16 vCPUs (AMD EPYC).", "RPA+ single point on r²SCAN's orbitals, in the DFT code, 2 runs (65 atoms): 990 to 1,102 s each on 32 vCPUs (AMD EPYC).", "RPA+ single point on HSE06's orbitals, in the DFT code, 2 runs (65 atoms): 1,181 to 1,388 s each on 32 vCPUs (AMD EPYC).", "CCSD(T) within RPA+ single point on HSE06's orbitals, in the DFT code, 2 runs (65 atoms): 1,674 to 2,221 s each on 32 vCPUs (AMD EPYC)."]}